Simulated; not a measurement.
{"formula": "Ta4VS8", "space_group": "P6_3/mmc", "property": "magnetic ground state among collinear orders", "method": {"name": "r²SCAN", "program": "dft", "known_error": "On metals of V to Ni other than oxides and halides in our tests, it told rightly whether a magnet has a net moment or is an antiferromagnet in 82 of 96, made strong magnets' net moments 14% too large on average, and gave moments to 13 of 22 that have no magnetic order. Its competing phases and elements may have used any of our builds. Put on one zero, their energies agreed within 0.13 meV per atom in nine of ten, but about one magnetic run in fifty ended in another state."}, "notes": ["The moments are spins alone, and a site's is that within a sphere whose radius is about 0.4 of its atom's shortest bond.", "A label such as Ta1 counts that element's sites, in the structure's order.", "The values with spin–orbit coupling rest on a further run, with no atom moved and the spins started along c. All the others leave it out.", "Plain r²SCAN's moments in the antiferromagnetic metals that we tested were about right where the measured ones are large, but 1 to 2 μB too high where those are about 2 μB or less. Plain r²SCAN also gives moments, small or large, to many metals that have no magnetic order.", "Without a U, r²SCAN can turn an insulating sulfide or selenide with moments into a metal, as r²SCAN did GaV₄S₈ in our tests, though most such metals had no gap in HSE06 either."], "caution": "Some of these results are doubtful; see the notes after them.", "values": {"magnetic_order": "antiferromagnetic", "kind_of_order_is_decided_in_this_method": false, "net_moment_μB_per_formula_unit": 0.0, "site_moments_μB": {"Ta1": [0.06, -0.06, 0.0], "V": [1.84, -1.84]}, "with_spin_orbit": {"sizes_of_spin_moments_μB": {"V": 1.83}}, "without_it_on_the_same_k_points": {"sizes_of_spin_moments_μB": {"V": 1.83}}, "list_of_orders": [{"order": "parallel spins", "energy_meV_per_magnetic_atom": 0}, {"order": "the ground state's order (spins opposed in half of the V–V pairs at 6.14 Å and none at 6.65 Å)", "energy_meV_per_magnetic_atom": 2.1}, {"order": "spins opposed in all of the V–V pairs at 6.14 Å and 2/3 at 6.65 Å", "energy_meV_per_magnetic_atom": 2.6}, {"order": "spins opposed in half of the V–V pairs at 6.14 Å and 2/3 at 6.65 Å", "energy_meV_per_magnetic_atom": 3.9}]}, "structure": {"cell": {"a": 6.645, "c": 12.285}, "sites": [["Ta", "2b", 0, 0, 0.25], ["Ta", "6h", 0.4951, 0.9902, 0.25], ["V", "2a", 0, 0, 0], ["S", "4f", "1/3", "2/3", 0.1209], ["S", "12k", 0.1668, 0.3336, 0.6231]], "relaxed_in": "r²SCAN", "starting_structure": "a guess, made by putting other elements into another crystal's structure, and relaxing or resizing it with learned potentials"}, "ground_state": {"method": "r²SCAN", "program": "dft", "energy_above_hull_meV_per_atom": 0}, "notes_on_the_results": {"notes": ["By their coarse meshes of k-points, the list's energies can be several meV off.", "The magnetic order is undecided, since the lowest states are too close to rank with confidence. One of them has a net moment of 1.9 μB per formula unit, and the values are for another. Spins are opposed in half of the V–V pairs at 6.14 Å and in none at 6.64 Å. The spins form (001) layers 6.1 Å apart, two up and two down. With its spins parallel, the net moment is 1.88 μB per formula unit, which counts the spin outside the spheres too.", "This is the lowest state found from nine collinear starts. The list's distances and energies, per V, are from rougher runs with fewer k-points, on the structure relaxed from parallel spins. With the two compared states relaxed and with the full k-points, this state lies 3.5 meV per V below parallel spins. The list leaves out further states, from +8.8 up."]}}